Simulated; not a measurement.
{"series": "Thermal ALD from Ru(PhEt)(chd) and O3", "what_changes": "the film or its face", "about": "These values are gathered from the members' own records, and the series may have further members that aren't given here. A pair of members is compared in the methods that have both. The methods disagree on it if two put it in opposite orders, each by more than any stated margin, and it's otherwise too close to tell if one is within that margin. Signs are counted likewise. A percentage is null where the mean size is within the margin. Agreement between methods doesn't show that they're right.", "quantities": [{"quantity": "the lowest temperature at which the film grows, limited or not, in K", "methods_and_checks": ["Our own mean-field simulations of thermal ALD on one face of the film, every 25 °C from 50 to 650 °C, with rate constants from plane-wave DFT: rev-vdW-DF2's structures and vibrations, and each functional's single points. Doses are 10 Pa of the precursor for 2 s and 100 Pa of each co-reactant for 10 s. optB88-vdW is close kin to rev-vdW-DF2, and RPBE has no dispersion, which can give a molecule a false barrier to landing. The model has only the film's own surface and buries free carbon only where a quantity says so, so it can miss the decomposition that ends a real window. It assumes that by-products never return, so that an uphill cycle can run, that a dose of Si or B limits itself, and that just one layer of a compound film can react in a cycle, and mixes freely. It also assumes that H and a co-reactant's own species don't crowd the precursor's, though in DFT's layers they do. Many windows rest on that, so a note gives rev-vdW-DF2's value with shared crowding where it differs. Each cycle has its own list of steps, whose choice can change a carbon-bearing precursor's growth hundreds of times, and decide whether there is any. A full layer can jam, since a step's products need their whole size in it, which can give a false lack of growth. Growth can be very sensitive to those sizes: making one residue 7% smaller cut one cycle's a hundredfold, and giving fragments that differ only in H their own sizes, in place of one, moved some onsets by over 200 K, in several functionals alike. Growth counts as the film's where it's near its composition, the precursor doesn't go on depositing with its residues, and no one foreign solid stays favoured, with over one atom a nm² of its foreign elements on the face, through all the doses (in unlimited growth, the precursor's) of the last cycle, or of most of the last ones where they swing. One usually is after some dose, so a real film may be impure. Growth doesn't count as self-limited where a longer dose of the precursor, or of a co-reactant with Al or Zn, was found to raise the deposit steeply, to several layers. All four functionals put every checked deposition from a halide, a carbonyl or RuO4 too far uphill, by about half of its enthalpy's mean size, so a lack of growth, or etching, may be false even where they agree. This model missed our pass mark against published processes (70% of each outcome right, and temperatures within 50 K, better than guessing their median and 75% in order). So did an earlier version, whose cases guided its changes. It ran at its own doses, on flat faces, and is fitted to no case, but wasn't built blind to any. Growth counted, self-limited or not, at any temperature that the paper tried, unless one foreign solid stayed favoured. The figures are rev-vdW-DF2's. Its new cases are too few for a pass. Of 6 processes that grew the metal, it grew it in 3, but all of those are just old cases with one more dose. In 6 that grew an oxide or a nitride, it grew no metal, but nothing else either. For 7 precursors, its temperatures of decomposition were a mean 219 K from the published ones (42% of the absolute temperature; +162 K with its sign), or 120 K (23%; +40 K) if their carbon can become graphite, against 85 K for guessing their median. Many of the published ones are only upper bounds, and one is disputed. On the old cases, which are no test of the changes, it grew the metal in 19 of the 24 that did (RPBE in 4, and rev-vdW-DF2 in 2 if every adsorbate crowds every other), and wrongly in 3 of the 11 that didn't. It was off by 78 K (16%; +58 K) in 18 lowest reported temperatures of growth, against 47 K for guessing, and by 267 K (50%; +255 K) in 8 of decomposition, or 126 K (24%; +37 K) with graphite, against 86 K. Temperatures outside 50 to 650 °C count as those ends, and without graphite 9 of the 15 precursors didn't decompose below 650 °C. Most of the processes that grew the metal burn the ligands of Ru, Rh or Ir, and none confirms the model's growth from a chloride, or of a silicide or an aluminide. The model also missed our pass mark on published processes for Co, Cu, Ni, Pt, W and four nitrides, with no silicide or aluminide among them. They were listed beforehand, but the model was then changed after runs on closely related cycles, and a few weren't calculated. In rev-vdW-DF2 it grew the metal in 13 of 15 that did (7 if every adsorbate crowds every other, and 4 in RPBE), though two of those were only a Cu precursor's own decomposition. The count stayed at 13 until more of nitrogen's steps were added, which made it 14, but that came after these results had been seen, so the gain is no test. It grew the metal in just 2 of 12 more that had been set aside as poorer tests. It grew a conducting nitride in 2 of 10 that did, and only from 450 °C. Of 28 that gave an oxide, another nitride or nothing, it wrongly grew the conductor in 11 (4 with that crowding), and nothing in 14. With O₂ or O₃ as the only co-reactant, all 12 processes of Co, Cu, Ni and W really gave oxides, but it gave the metal in 7. It was off by a mean 122 K (23% of the absolute temperature; +89 K with its sign) in 11 lowest reported temperatures of growth, most of all on the nitrides, against 79 K for guessing their median. In 11 temperatures of decomposition, many only bounds and none on Cu or Ni, it was off by 264 K (51%; +264 K), or 135 K (26%; +84 K) with graphite, against 66 K. Those figures count as 650 °C the 2 that didn't grow below that, and the 7 that didn't decompose (1 with graphite)."], "members": [{"member": "Ru(0001)", "note": "None up to 923 K in RPBE. With shared crowding, none. How much of it would form wasn't calculated. At 350 °C rev-vdW-DF2 favours solid C after Ru(PhEt)(chd), by 0.70 eV an atom; and RuO2 after O3, by 0.77 eV an atom. The model keeps such atoms on top, for another dose to remove, so a real film may be less pure, or that solid. The precursor's carbon has no sink in the model's main runs, so any that stays shuts the face, and limits the growth by assumption. A lack of deposition by the precursor alone, or a window's upper end, is therefore no sign that it's stable. In the other limit, if its carbon can also become graphite with no barrier, which may be too easy, the precursor alone first goes on depositing at 225 °C in rev-vdW-DF2. Only bare C atoms and chains become graphite, so any other fragments can jam the face, and delay that by over 100 K. At 225 °C in rev-vdW-DF2 the cycles don't settle, but swing, and their mean is given. Such swings need the model's uniform layer, and may not be real. Up to 400 °C the film is etched as RuO4 in only some functionals (350 to 400 °C in RPBE), so that may be their error.", "r²SCAN+rVV10": 648.0, "optB88-vdW": 623.0}, {"member": "Ru(10-11)", "note": "None up to 923 K in RPBE. With shared crowding, none. At 300 °C rev-vdW-DF2 favours solid C after Ru(PhEt)(chd), by 0.63 eV an atom; and RuO2 after O3, by 0.71 eV an atom. The model keeps such atoms on top, for another dose to remove, so a real film may be less pure, or that solid. At 375 °C in optB88-vdW the deposit rises in step with the precursor's dose, though the precursor alone deposits almost nothing. That run has only the shared steps, and may crowd the precursor's own O, N or Si differently, so either result may be false. The precursor's carbon has no sink in the model's main runs, so any that stays shuts the face, and limits the growth by assumption. A lack of deposition by the precursor alone, or a window's upper end, is therefore no sign that it's stable. In the other limit, if its carbon can also become graphite with no barrier, which may be too easy, the precursor alone first goes on depositing at 350 °C in rev-vdW-DF2. Only bare C atoms and chains become graphite, so any other fragments can jam the face, and delay that by over 100 K. RuO3 leaves as fast as its vapour pressure in the model allows at 650 °C in r²SCAN+rVV10. That rate is an upper bound, and the pressure can be several powers of ten off, so any etching, onset or end of growth there is unsure. Growth counts as self-limited at 425 to 500 °C in optB88-vdW, but may not be saturated, since at up to 100 K less the deposit rises steeply with a longer dose. Up to 400 °C the film is etched as RuO4 in only some functionals (325 to 400 °C in RPBE), so that may be their error. Near or below the simulated amounts of O*, DFT's layers rebuild the face or react, so their saturation is unsure, and a real face may go on reacting.", "rev-vdW-DF2": 473.0, "r²SCAN+rVV10": 498.0, "optB88-vdW": 473.0}, {"member": "Ru(10-15)", "note": "With shared crowding, none. At 275 °C, in most or all of the last cycles, rev-vdW-DF2 favours solid RuO2 after O3, by 0.70 eV an atom. The model keeps such atoms on top, for another dose to remove, so a real film may be less pure, or that solid. In the model all sites are alike, and each fragment and top has the best place that was found, so on this face every site can act as the step's edge, and the terraces have no paths of their own. As the precursor lands, a ligand already lets go of much of its hold on the metal, so its binding includes that, and its first barriers aren't those of the whole molecule. Whether a search finds such a form is partly chance, and can make similar precursors' binding differ by over 2 eV. The precursor's carbon has no sink in the model's main runs, so any that stays shuts the face, and limits the growth by assumption. A lack of deposition by the precursor alone, or a window's upper end, is therefore no sign that it's stable. In the other limit, if its carbon can also become graphite with no barrier, which may be too easy, the precursor alone first goes on depositing at 275 °C in rev-vdW-DF2. Only bare C atoms and chains become graphite, so any other fragments can jam the face, and delay that by over 100 K. RuO2 or RuO3 leaves as fast as its vapour pressure in the model allows at 550 to 650 °C in rev-vdW-DF2; 600 to 650 °C in r²SCAN+rVV10; 525 to 650 °C in optB88-vdW; 400 to 600 °C in RPBE. That rate is an upper bound, and the pressure can be several powers of ten off, so any etching, onset or end of growth there is unsure. At 275 °C in rev-vdW-DF2; 275 °C in r²SCAN+rVV10; 225 °C in RPBE the cycles don't settle, but swing, and their mean is given. Such swings need the model's uniform layer, and may not be real. Up to 400 °C the film is etched as RuO4 in only some functionals (350 to 400 °C in RPBE), so that may be their error. Near or below the simulated amounts of O*, DFT's layers rebuild the face or react, so their saturation is unsure, and a real face may go on reacting.", "rev-vdW-DF2": 548.0, "r²SCAN+rVV10": 548.0, "RPBE": 473.0}]}, {"quantity": "the lowest temperature at which the precursor by itself goes on depositing its metal, or a carbide, nitride, oxide or phosphide of it, in K", "methods_and_checks": ["Our own mean-field simulations of thermal ALD on one face of the film, every 25 °C from 50 to 650 °C, with rate constants from plane-wave DFT: rev-vdW-DF2's structures and vibrations, and each functional's single points. Doses are 10 Pa of the precursor for 2 s and 100 Pa of each co-reactant for 10 s. optB88-vdW is close kin to rev-vdW-DF2, and RPBE has no dispersion, which can give a molecule a false barrier to landing. The model has only the film's own surface and buries free carbon only where a quantity says so, so it can miss the decomposition that ends a real window. It assumes that by-products never return, so that an uphill cycle can run, that a dose of Si or B limits itself, and that just one layer of a compound film can react in a cycle, and mixes freely. It also assumes that H and a co-reactant's own species don't crowd the precursor's, though in DFT's layers they do. Many windows rest on that, so a note gives rev-vdW-DF2's value with shared crowding where it differs. Each cycle has its own list of steps, whose choice can change a carbon-bearing precursor's growth hundreds of times, and decide whether there is any. A full layer can jam, since a step's products need their whole size in it, which can give a false lack of growth. Growth can be very sensitive to those sizes: making one residue 7% smaller cut one cycle's a hundredfold, and giving fragments that differ only in H their own sizes, in place of one, moved some onsets by over 200 K, in several functionals alike. Growth counts as the film's where it's near its composition, the precursor doesn't go on depositing with its residues, and no one foreign solid stays favoured, with over one atom a nm² of its foreign elements on the face, through all the doses (in unlimited growth, the precursor's) of the last cycle, or of most of the last ones where they swing. One usually is after some dose, so a real film may be impure. Growth doesn't count as self-limited where a longer dose of the precursor, or of a co-reactant with Al or Zn, was found to raise the deposit steeply, to several layers. All four functionals put every checked deposition from a halide, a carbonyl or RuO4 too far uphill, by about half of its enthalpy's mean size, so a lack of growth, or etching, may be false even where they agree. This model missed our pass mark against published processes (70% of each outcome right, and temperatures within 50 K, better than guessing their median and 75% in order). So did an earlier version, whose cases guided its changes. It ran at its own doses, on flat faces, and is fitted to no case, but wasn't built blind to any. Growth counted, self-limited or not, at any temperature that the paper tried, unless one foreign solid stayed favoured. The figures are rev-vdW-DF2's. Its new cases are too few for a pass. Of 6 processes that grew the metal, it grew it in 3, but all of those are just old cases with one more dose. In 6 that grew an oxide or a nitride, it grew no metal, but nothing else either. For 7 precursors, its temperatures of decomposition were a mean 219 K from the published ones (42% of the absolute temperature; +162 K with its sign), or 120 K (23%; +40 K) if their carbon can become graphite, against 85 K for guessing their median. Many of the published ones are only upper bounds, and one is disputed. On the old cases, which are no test of the changes, it grew the metal in 19 of the 24 that did (RPBE in 4, and rev-vdW-DF2 in 2 if every adsorbate crowds every other), and wrongly in 3 of the 11 that didn't. It was off by 78 K (16%; +58 K) in 18 lowest reported temperatures of growth, against 47 K for guessing, and by 267 K (50%; +255 K) in 8 of decomposition, or 126 K (24%; +37 K) with graphite, against 86 K. Temperatures outside 50 to 650 °C count as those ends, and without graphite 9 of the 15 precursors didn't decompose below 650 °C. Most of the processes that grew the metal burn the ligands of Ru, Rh or Ir, and none confirms the model's growth from a chloride, or of a silicide or an aluminide. The model also missed our pass mark on published processes for Co, Cu, Ni, Pt, W and four nitrides, with no silicide or aluminide among them. They were listed beforehand, but the model was then changed after runs on closely related cycles, and a few weren't calculated. In rev-vdW-DF2 it grew the metal in 13 of 15 that did (7 if every adsorbate crowds every other, and 4 in RPBE), though two of those were only a Cu precursor's own decomposition. The count stayed at 13 until more of nitrogen's steps were added, which made it 14, but that came after these results had been seen, so the gain is no test. It grew the metal in just 2 of 12 more that had been set aside as poorer tests. It grew a conducting nitride in 2 of 10 that did, and only from 450 °C. Of 28 that gave an oxide, another nitride or nothing, it wrongly grew the conductor in 11 (4 with that crowding), and nothing in 14. With O₂ or O₃ as the only co-reactant, all 12 processes of Co, Cu, Ni and W really gave oxides, but it gave the metal in 7. It was off by a mean 122 K (23% of the absolute temperature; +89 K with its sign) in 11 lowest reported temperatures of growth, most of all on the nitrides, against 79 K for guessing their median. In 11 temperatures of decomposition, many only bounds and none on Cu or Ni, it was off by 264 K (51%; +264 K), or 135 K (26%; +84 K) with graphite, against 66 K. Those figures count as 650 °C the 2 that didn't grow below that, and the 7 that didn't decompose (1 with graphite)."], "members": [{"member": "Ru(0001)", "note": "No temperature can be given in rev-vdW-DF2, r²SCAN+rVV10 and RPBE. The precursor's carbon has no sink in the model's main runs, so any that stays shuts the face, and limits the growth by assumption. A lack of deposition by the precursor alone, or a window's upper end, is therefore no sign that it's stable. In the other limit, if its carbon can also become graphite with no barrier, which may be too easy, the precursor alone first goes on depositing at 225 °C in rev-vdW-DF2. Only bare C atoms and chains become graphite, so any other fragments can jam the face, and delay that by over 100 K.", "optB88-vdW": 773.0}, {"member": "Ru(10-11)", "note": "No temperature can be given in rev-vdW-DF2, r²SCAN+rVV10, optB88-vdW and RPBE. At 375 °C in optB88-vdW the deposit rises in step with the precursor's dose, though the precursor alone deposits almost nothing. That run has only the shared steps, and may crowd the precursor's own O, N or Si differently, so either result may be false. The precursor's carbon has no sink in the model's main runs, so any that stays shuts the face, and limits the growth by assumption. A lack of deposition by the precursor alone, or a window's upper end, is therefore no sign that it's stable. In the other limit, if its carbon can also become graphite with no barrier, which may be too easy, the precursor alone first goes on depositing at 350 °C in rev-vdW-DF2. Only bare C atoms and chains become graphite, so any other fragments can jam the face, and delay that by over 100 K."}, {"member": "Ru(10-15)", "note": "No temperature can be given in rev-vdW-DF2. In the model all sites are alike, and each fragment and top has the best place that was found, so on this face every site can act as the step's edge, and the terraces have no paths of their own. As the precursor lands, a ligand already lets go of much of its hold on the metal, so its binding includes that, and its first barriers aren't those of the whole molecule. Whether a search finds such a form is partly chance, and can make similar precursors' binding differ by over 2 eV. The precursor's carbon has no sink in the model's main runs, so any that stays shuts the face, and limits the growth by assumption. A lack of deposition by the precursor alone, or a window's upper end, is therefore no sign that it's stable. In the other limit, if its carbon can also become graphite with no barrier, which may be too easy, the precursor alone first goes on depositing at 275 °C in rev-vdW-DF2. Only bare C atoms and chains become graphite, so any other fragments can jam the face, and delay that by over 100 K.", "optB88-vdW": 423.0, "RPBE": 473.0}]}, {"quantity": "the lowest temperature at which one dose of the precursor by itself leaves a C atom a nm² in broken ligands, in K", "methods_and_checks": ["Our own mean-field simulations of thermal ALD on one face of the film, every 25 °C from 50 to 650 °C, with rate constants from plane-wave DFT: rev-vdW-DF2's structures and vibrations, and each functional's single points. Doses are 10 Pa of the precursor for 2 s and 100 Pa of each co-reactant for 10 s. optB88-vdW is close kin to rev-vdW-DF2, and RPBE has no dispersion, which can give a molecule a false barrier to landing. The model has only the film's own surface and buries free carbon only where a quantity says so, so it can miss the decomposition that ends a real window. It assumes that by-products never return, so that an uphill cycle can run, that a dose of Si or B limits itself, and that just one layer of a compound film can react in a cycle, and mixes freely. It also assumes that H and a co-reactant's own species don't crowd the precursor's, though in DFT's layers they do. Many windows rest on that, so a note gives rev-vdW-DF2's value with shared crowding where it differs. Each cycle has its own list of steps, whose choice can change a carbon-bearing precursor's growth hundreds of times, and decide whether there is any. A full layer can jam, since a step's products need their whole size in it, which can give a false lack of growth. Growth can be very sensitive to those sizes: making one residue 7% smaller cut one cycle's a hundredfold, and giving fragments that differ only in H their own sizes, in place of one, moved some onsets by over 200 K, in several functionals alike. Growth counts as the film's where it's near its composition, the precursor doesn't go on depositing with its residues, and no one foreign solid stays favoured, with over one atom a nm² of its foreign elements on the face, through all the doses (in unlimited growth, the precursor's) of the last cycle, or of most of the last ones where they swing. One usually is after some dose, so a real film may be impure. Growth doesn't count as self-limited where a longer dose of the precursor, or of a co-reactant with Al or Zn, was found to raise the deposit steeply, to several layers. All four functionals put every checked deposition from a halide, a carbonyl or RuO4 too far uphill, by about half of its enthalpy's mean size, so a lack of growth, or etching, may be false even where they agree. This model missed our pass mark against published processes (70% of each outcome right, and temperatures within 50 K, better than guessing their median and 75% in order). So did an earlier version, whose cases guided its changes. It ran at its own doses, on flat faces, and is fitted to no case, but wasn't built blind to any. Growth counted, self-limited or not, at any temperature that the paper tried, unless one foreign solid stayed favoured. The figures are rev-vdW-DF2's. Its new cases are too few for a pass. Of 6 processes that grew the metal, it grew it in 3, but all of those are just old cases with one more dose. In 6 that grew an oxide or a nitride, it grew no metal, but nothing else either. For 7 precursors, its temperatures of decomposition were a mean 219 K from the published ones (42% of the absolute temperature; +162 K with its sign), or 120 K (23%; +40 K) if their carbon can become graphite, against 85 K for guessing their median. Many of the published ones are only upper bounds, and one is disputed. On the old cases, which are no test of the changes, it grew the metal in 19 of the 24 that did (RPBE in 4, and rev-vdW-DF2 in 2 if every adsorbate crowds every other), and wrongly in 3 of the 11 that didn't. It was off by 78 K (16%; +58 K) in 18 lowest reported temperatures of growth, against 47 K for guessing, and by 267 K (50%; +255 K) in 8 of decomposition, or 126 K (24%; +37 K) with graphite, against 86 K. Temperatures outside 50 to 650 °C count as those ends, and without graphite 9 of the 15 precursors didn't decompose below 650 °C. Most of the processes that grew the metal burn the ligands of Ru, Rh or Ir, and none confirms the model's growth from a chloride, or of a silicide or an aluminide. The model also missed our pass mark on published processes for Co, Cu, Ni, Pt, W and four nitrides, with no silicide or aluminide among them. They were listed beforehand, but the model was then changed after runs on closely related cycles, and a few weren't calculated. In rev-vdW-DF2 it grew the metal in 13 of 15 that did (7 if every adsorbate crowds every other, and 4 in RPBE), though two of those were only a Cu precursor's own decomposition. The count stayed at 13 until more of nitrogen's steps were added, which made it 14, but that came after these results had been seen, so the gain is no test. It grew the metal in just 2 of 12 more that had been set aside as poorer tests. It grew a conducting nitride in 2 of 10 that did, and only from 450 °C. Of 28 that gave an oxide, another nitride or nothing, it wrongly grew the conductor in 11 (4 with that crowding), and nothing in 14. With O₂ or O₃ as the only co-reactant, all 12 processes of Co, Cu, Ni and W really gave oxides, but it gave the metal in 7. It was off by a mean 122 K (23% of the absolute temperature; +89 K with its sign) in 11 lowest reported temperatures of growth, most of all on the nitrides, against 79 K for guessing their median. In 11 temperatures of decomposition, many only bounds and none on Cu or Ni, it was off by 264 K (51%; +264 K), or 135 K (26%; +84 K) with graphite, against 66 K. Those figures count as 650 °C the 2 that didn't grow below that, and the 7 that didn't decompose (1 with graphite)."], "members": [{"member": "Ru(0001)", "note": "None up to 923 K in RPBE. Perhaps lower in rev-vdW-DF2, r²SCAN+rVV10 and optB88-vdW. The precursor's carbon has no sink in the model's main runs, so any that stays shuts the face, and limits the growth by assumption. A lack of deposition by the precursor alone, or a window's upper end, is therefore no sign that it's stable. In the other limit, if its carbon can also become graphite with no barrier, which may be too easy, the precursor alone first goes on depositing at 225 °C in rev-vdW-DF2. Only bare C atoms and chains become graphite, so any other fragments can jam the face, and delay that by over 100 K.", "rev-vdW-DF2": 323.0, "r²SCAN+rVV10": 323.0, "optB88-vdW": 323.0}, {"member": "Ru(10-11)", "note": "None up to 923 K in RPBE. Perhaps lower in rev-vdW-DF2, r²SCAN+rVV10 and optB88-vdW. At 375 °C in optB88-vdW the deposit rises in step with the precursor's dose, though the precursor alone deposits almost nothing. That run has only the shared steps, and may crowd the precursor's own O, N or Si differently, so either result may be false. The precursor's carbon has no sink in the model's main runs, so any that stays shuts the face, and limits the growth by assumption. A lack of deposition by the precursor alone, or a window's upper end, is therefore no sign that it's stable. In the other limit, if its carbon can also become graphite with no barrier, which may be too easy, the precursor alone first goes on depositing at 350 °C in rev-vdW-DF2. Only bare C atoms and chains become graphite, so any other fragments can jam the face, and delay that by over 100 K.", "rev-vdW-DF2": 323.0, "r²SCAN+rVV10": 323.0, "optB88-vdW": 323.0}, {"member": "Ru(10-15)", "note": "Perhaps lower in rev-vdW-DF2, r²SCAN+rVV10, optB88-vdW and RPBE. In the model all sites are alike, and each fragment and top has the best place that was found, so on this face every site can act as the step's edge, and the terraces have no paths of their own. As the precursor lands, a ligand already lets go of much of its hold on the metal, so its binding includes that, and its first barriers aren't those of the whole molecule. Whether a search finds such a form is partly chance, and can make similar precursors' binding differ by over 2 eV. The precursor's carbon has no sink in the model's main runs, so any that stays shuts the face, and limits the growth by assumption. A lack of deposition by the precursor alone, or a window's upper end, is therefore no sign that it's stable. In the other limit, if its carbon can also become graphite with no barrier, which may be too easy, the precursor alone first goes on depositing at 275 °C in rev-vdW-DF2. Only bare C atoms and chains become graphite, so any other fragments can jam the face, and delay that by over 100 K.", "rev-vdW-DF2": 323.0, "r²SCAN+rVV10": 323.0, "optB88-vdW": 323.0, "RPBE": 323.0}], "agreement": {"margin": 25.0, "all methods but RPBE": {"on_each_member's_sign": {"agree": 3, "disagree": 0}, "on_each_pair's_order": {"agree": 0, "disagree": 0, "too_close_to_tell": 3}}, "all methods": {"on_each_member's_sign": {"agree": 3, "disagree": 0}, "on_each_pair's_order": {"agree": 0, "disagree": 0, "too_close_to_tell": 3}}, "r²SCAN+rVV10 against rev-vdW-DF2": {"on_each_member's_sign": {"agree": 3, "disagree": 0}, "on_each_pair's_order": {"agree": 0, "disagree": 0, "too_close_to_tell": 3}, "mean_difference": 0.0, "mean_absolute_difference_as_percent_of_the_mean_size": 0.0, "mean_absolute_difference_in_changes_between_members_as_percent_of_their_mean_size": null}, "optB88-vdW against rev-vdW-DF2": {"on_each_member's_sign": {"agree": 3, "disagree": 0}, "on_each_pair's_order": {"agree": 0, "disagree": 0, "too_close_to_tell": 3}, "mean_difference": 0.0, "mean_absolute_difference_as_percent_of_the_mean_size": 0.0, "mean_absolute_difference_in_changes_between_members_as_percent_of_their_mean_size": null}}}, {"quantity": "the lowest temperature at which the precursor by itself goes on depositing if its carbon can also become graphite with no barrier, in K", "methods_and_checks": ["Our own mean-field simulations of thermal ALD on one face of the film, every 25 °C from 50 to 650 °C, with rate constants from plane-wave DFT: rev-vdW-DF2's structures and vibrations, and each functional's single points. Doses are 10 Pa of the precursor for 2 s and 100 Pa of each co-reactant for 10 s. optB88-vdW is close kin to rev-vdW-DF2, and RPBE has no dispersion, which can give a molecule a false barrier to landing. The model has only the film's own surface and buries free carbon only where a quantity says so, so it can miss the decomposition that ends a real window. It assumes that by-products never return, so that an uphill cycle can run, that a dose of Si or B limits itself, and that just one layer of a compound film can react in a cycle, and mixes freely. It also assumes that H and a co-reactant's own species don't crowd the precursor's, though in DFT's layers they do. Many windows rest on that, so a note gives rev-vdW-DF2's value with shared crowding where it differs. Each cycle has its own list of steps, whose choice can change a carbon-bearing precursor's growth hundreds of times, and decide whether there is any. A full layer can jam, since a step's products need their whole size in it, which can give a false lack of growth. Growth can be very sensitive to those sizes: making one residue 7% smaller cut one cycle's a hundredfold, and giving fragments that differ only in H their own sizes, in place of one, moved some onsets by over 200 K, in several functionals alike. Growth counts as the film's where it's near its composition, the precursor doesn't go on depositing with its residues, and no one foreign solid stays favoured, with over one atom a nm² of its foreign elements on the face, through all the doses (in unlimited growth, the precursor's) of the last cycle, or of most of the last ones where they swing. One usually is after some dose, so a real film may be impure. Growth doesn't count as self-limited where a longer dose of the precursor, or of a co-reactant with Al or Zn, was found to raise the deposit steeply, to several layers. All four functionals put every checked deposition from a halide, a carbonyl or RuO4 too far uphill, by about half of its enthalpy's mean size, so a lack of growth, or etching, may be false even where they agree. This model missed our pass mark against published processes (70% of each outcome right, and temperatures within 50 K, better than guessing their median and 75% in order). So did an earlier version, whose cases guided its changes. It ran at its own doses, on flat faces, and is fitted to no case, but wasn't built blind to any. Growth counted, self-limited or not, at any temperature that the paper tried, unless one foreign solid stayed favoured. The figures are rev-vdW-DF2's. Its new cases are too few for a pass. Of 6 processes that grew the metal, it grew it in 3, but all of those are just old cases with one more dose. In 6 that grew an oxide or a nitride, it grew no metal, but nothing else either. For 7 precursors, its temperatures of decomposition were a mean 219 K from the published ones (42% of the absolute temperature; +162 K with its sign), or 120 K (23%; +40 K) if their carbon can become graphite, against 85 K for guessing their median. Many of the published ones are only upper bounds, and one is disputed. On the old cases, which are no test of the changes, it grew the metal in 19 of the 24 that did (RPBE in 4, and rev-vdW-DF2 in 2 if every adsorbate crowds every other), and wrongly in 3 of the 11 that didn't. It was off by 78 K (16%; +58 K) in 18 lowest reported temperatures of growth, against 47 K for guessing, and by 267 K (50%; +255 K) in 8 of decomposition, or 126 K (24%; +37 K) with graphite, against 86 K. Temperatures outside 50 to 650 °C count as those ends, and without graphite 9 of the 15 precursors didn't decompose below 650 °C. Most of the processes that grew the metal burn the ligands of Ru, Rh or Ir, and none confirms the model's growth from a chloride, or of a silicide or an aluminide. The model also missed our pass mark on published processes for Co, Cu, Ni, Pt, W and four nitrides, with no silicide or aluminide among them. They were listed beforehand, but the model was then changed after runs on closely related cycles, and a few weren't calculated. In rev-vdW-DF2 it grew the metal in 13 of 15 that did (7 if every adsorbate crowds every other, and 4 in RPBE), though two of those were only a Cu precursor's own decomposition. The count stayed at 13 until more of nitrogen's steps were added, which made it 14, but that came after these results had been seen, so the gain is no test. It grew the metal in just 2 of 12 more that had been set aside as poorer tests. It grew a conducting nitride in 2 of 10 that did, and only from 450 °C. Of 28 that gave an oxide, another nitride or nothing, it wrongly grew the conductor in 11 (4 with that crowding), and nothing in 14. With O₂ or O₃ as the only co-reactant, all 12 processes of Co, Cu, Ni and W really gave oxides, but it gave the metal in 7. It was off by a mean 122 K (23% of the absolute temperature; +89 K with its sign) in 11 lowest reported temperatures of growth, most of all on the nitrides, against 79 K for guessing their median. In 11 temperatures of decomposition, many only bounds and none on Cu or Ni, it was off by 264 K (51%; +264 K), or 135 K (26%; +84 K) with graphite, against 66 K. Those figures count as 650 °C the 2 that didn't grow below that, and the 7 that didn't decompose (1 with graphite)."], "members": [{"member": "Ru(0001)", "note": "No temperature can be given in RPBE. The precursor's carbon has no sink in the model's main runs, so any that stays shuts the face, and limits the growth by assumption. A lack of deposition by the precursor alone, or a window's upper end, is therefore no sign that it's stable. In the other limit, if its carbon can also become graphite with no barrier, which may be too easy, the precursor alone first goes on depositing at 225 °C in rev-vdW-DF2. Only bare C atoms and chains become graphite, so any other fragments can jam the face, and delay that by over 100 K.", "rev-vdW-DF2": 498.0, "r²SCAN+rVV10": 548.0, "optB88-vdW": 498.0}, {"member": "Ru(10-11)", "note": "No temperature can be given in RPBE. At 375 °C in optB88-vdW the deposit rises in step with the precursor's dose, though the precursor alone deposits almost nothing. That run has only the shared steps, and may crowd the precursor's own O, N or Si differently, so either result may be false. The precursor's carbon has no sink in the model's main runs, so any that stays shuts the face, and limits the growth by assumption. A lack of deposition by the precursor alone, or a window's upper end, is therefore no sign that it's stable. In the other limit, if its carbon can also become graphite with no barrier, which may be too easy, the precursor alone first goes on depositing at 350 °C in rev-vdW-DF2. Only bare C atoms and chains become graphite, so any other fragments can jam the face, and delay that by over 100 K.", "rev-vdW-DF2": 623.0, "r²SCAN+rVV10": 673.0}, {"member": "Ru(10-15)", "note": "In the model all sites are alike, and each fragment and top has the best place that was found, so on this face every site can act as the step's edge, and the terraces have no paths of their own. As the precursor lands, a ligand already lets go of much of its hold on the metal, so its binding includes that, and its first barriers aren't those of the whole molecule. Whether a search finds such a form is partly chance, and can make similar precursors' binding differ by over 2 eV. The precursor's carbon has no sink in the model's main runs, so any that stays shuts the face, and limits the growth by assumption. A lack of deposition by the precursor alone, or a window's upper end, is therefore no sign that it's stable. In the other limit, if its carbon can also become graphite with no barrier, which may be too easy, the precursor alone first goes on depositing at 275 °C in rev-vdW-DF2. Only bare C atoms and chains become graphite, so any other fragments can jam the face, and delay that by over 100 K.", "rev-vdW-DF2": 548.0, "optB88-vdW": 423.0, "RPBE": 473.0}]}, {"quantity": "the width of the film's window of self-limited growth up to 400 °C, in K (25 for each temperature in it)", "methods_and_checks": ["Our own mean-field simulations of thermal ALD on one face of the film, every 25 °C from 50 to 650 °C, with rate constants from plane-wave DFT: rev-vdW-DF2's structures and vibrations, and each functional's single points. Doses are 10 Pa of the precursor for 2 s and 100 Pa of each co-reactant for 10 s. optB88-vdW is close kin to rev-vdW-DF2, and RPBE has no dispersion, which can give a molecule a false barrier to landing. The model has only the film's own surface and buries free carbon only where a quantity says so, so it can miss the decomposition that ends a real window. It assumes that by-products never return, so that an uphill cycle can run, that a dose of Si or B limits itself, and that just one layer of a compound film can react in a cycle, and mixes freely. It also assumes that H and a co-reactant's own species don't crowd the precursor's, though in DFT's layers they do. Many windows rest on that, so a note gives rev-vdW-DF2's value with shared crowding where it differs. Each cycle has its own list of steps, whose choice can change a carbon-bearing precursor's growth hundreds of times, and decide whether there is any. A full layer can jam, since a step's products need their whole size in it, which can give a false lack of growth. Growth can be very sensitive to those sizes: making one residue 7% smaller cut one cycle's a hundredfold, and giving fragments that differ only in H their own sizes, in place of one, moved some onsets by over 200 K, in several functionals alike. Growth counts as the film's where it's near its composition, the precursor doesn't go on depositing with its residues, and no one foreign solid stays favoured, with over one atom a nm² of its foreign elements on the face, through all the doses (in unlimited growth, the precursor's) of the last cycle, or of most of the last ones where they swing. One usually is after some dose, so a real film may be impure. Growth doesn't count as self-limited where a longer dose of the precursor, or of a co-reactant with Al or Zn, was found to raise the deposit steeply, to several layers. All four functionals put every checked deposition from a halide, a carbonyl or RuO4 too far uphill, by about half of its enthalpy's mean size, so a lack of growth, or etching, may be false even where they agree. This model missed our pass mark against published processes (70% of each outcome right, and temperatures within 50 K, better than guessing their median and 75% in order). So did an earlier version, whose cases guided its changes. It ran at its own doses, on flat faces, and is fitted to no case, but wasn't built blind to any. Growth counted, self-limited or not, at any temperature that the paper tried, unless one foreign solid stayed favoured. The figures are rev-vdW-DF2's. Its new cases are too few for a pass. Of 6 processes that grew the metal, it grew it in 3, but all of those are just old cases with one more dose. In 6 that grew an oxide or a nitride, it grew no metal, but nothing else either. For 7 precursors, its temperatures of decomposition were a mean 219 K from the published ones (42% of the absolute temperature; +162 K with its sign), or 120 K (23%; +40 K) if their carbon can become graphite, against 85 K for guessing their median. Many of the published ones are only upper bounds, and one is disputed. On the old cases, which are no test of the changes, it grew the metal in 19 of the 24 that did (RPBE in 4, and rev-vdW-DF2 in 2 if every adsorbate crowds every other), and wrongly in 3 of the 11 that didn't. It was off by 78 K (16%; +58 K) in 18 lowest reported temperatures of growth, against 47 K for guessing, and by 267 K (50%; +255 K) in 8 of decomposition, or 126 K (24%; +37 K) with graphite, against 86 K. Temperatures outside 50 to 650 °C count as those ends, and without graphite 9 of the 15 precursors didn't decompose below 650 °C. Most of the processes that grew the metal burn the ligands of Ru, Rh or Ir, and none confirms the model's growth from a chloride, or of a silicide or an aluminide. The model also missed our pass mark on published processes for Co, Cu, Ni, Pt, W and four nitrides, with no silicide or aluminide among them. They were listed beforehand, but the model was then changed after runs on closely related cycles, and a few weren't calculated. In rev-vdW-DF2 it grew the metal in 13 of 15 that did (7 if every adsorbate crowds every other, and 4 in RPBE), though two of those were only a Cu precursor's own decomposition. The count stayed at 13 until more of nitrogen's steps were added, which made it 14, but that came after these results had been seen, so the gain is no test. It grew the metal in just 2 of 12 more that had been set aside as poorer tests. It grew a conducting nitride in 2 of 10 that did, and only from 450 °C. Of 28 that gave an oxide, another nitride or nothing, it wrongly grew the conductor in 11 (4 with that crowding), and nothing in 14. With O₂ or O₃ as the only co-reactant, all 12 processes of Co, Cu, Ni and W really gave oxides, but it gave the metal in 7. It was off by a mean 122 K (23% of the absolute temperature; +89 K with its sign) in 11 lowest reported temperatures of growth, most of all on the nitrides, against 79 K for guessing their median. In 11 temperatures of decomposition, many only bounds and none on Cu or Ni, it was off by 264 K (51%; +264 K), or 135 K (26%; +84 K) with graphite, against 66 K. Those figures count as 650 °C the 2 that didn't grow below that, and the 7 that didn't decompose (1 with graphite)."], "members": [{"member": "Ru(0001)", "note": "With shared crowding, 0 K. The precursor's own deposition leaves 0 K of rev-vdW-DF2's window if its carbon can also become graphite with no barrier. At 350 °C rev-vdW-DF2 favours solid C after Ru(PhEt)(chd), by 0.70 eV an atom; and RuO2 after O3, by 0.77 eV an atom. The model keeps such atoms on top, for another dose to remove, so a real film may be less pure, or that solid. The precursor's carbon has no sink in the model's main runs, so any that stays shuts the face, and limits the growth by assumption. A lack of deposition by the precursor alone, or a window's upper end, is therefore no sign that it's stable. In the other limit, if its carbon can also become graphite with no barrier, which may be too easy, the precursor alone first goes on depositing at 225 °C in rev-vdW-DF2. Only bare C atoms and chains become graphite, so any other fragments can jam the face, and delay that by over 100 K. At 225 °C in rev-vdW-DF2 the cycles don't settle, but swing, and their mean is given. Such swings need the model's uniform layer, and may not be real. Up to 400 °C the film is etched as RuO4 in only some functionals (350 to 400 °C in RPBE), so that may be their error.", "rev-vdW-DF2": 125.0, "r²SCAN+rVV10": 50.0, "optB88-vdW": 75.0, "RPBE": 0.0}, {"member": "Ru(10-11)", "note": "With shared crowding, 0 K. The precursor's own deposition leaves 175 K of rev-vdW-DF2's window if its carbon can also become graphite with no barrier. At 300 °C rev-vdW-DF2 favours solid C after Ru(PhEt)(chd), by 0.63 eV an atom; and RuO2 after O3, by 0.71 eV an atom. The model keeps such atoms on top, for another dose to remove, so a real film may be less pure, or that solid. At 375 °C in optB88-vdW the deposit rises in step with the precursor's dose, though the precursor alone deposits almost nothing. That run has only the shared steps, and may crowd the precursor's own O, N or Si differently, so either result may be false. The precursor's carbon has no sink in the model's main runs, so any that stays shuts the face, and limits the growth by assumption. A lack of deposition by the precursor alone, or a window's upper end, is therefore no sign that it's stable. In the other limit, if its carbon can also become graphite with no barrier, which may be too easy, the precursor alone first goes on depositing at 350 °C in rev-vdW-DF2. Only bare C atoms and chains become graphite, so any other fragments can jam the face, and delay that by over 100 K. RuO3 leaves as fast as its vapour pressure in the model allows at 650 °C in r²SCAN+rVV10. That rate is an upper bound, and the pressure can be several powers of ten off, so any etching, onset or end of growth there is unsure. Growth counts as self-limited at 425 to 500 °C in optB88-vdW, but may not be saturated, since at up to 100 K less the deposit rises steeply with a longer dose. Up to 400 °C the film is etched as RuO4 in only some functionals (325 to 400 °C in RPBE), so that may be their error. Near or below the simulated amounts of O*, DFT's layers rebuild the face or react, so their saturation is unsure, and a real face may go on reacting.", "rev-vdW-DF2": 225.0, "r²SCAN+rVV10": 200.0, "optB88-vdW": 175.0, "RPBE": 0.0}, {"member": "Ru(10-15)", "note": "In the model all sites are alike, and each fragment and top has the best place that was found, so on this face every site can act as the step's edge, and the terraces have no paths of their own. As the precursor lands, a ligand already lets go of much of its hold on the metal, so its binding includes that, and its first barriers aren't those of the whole molecule. Whether a search finds such a form is partly chance, and can make similar precursors' binding differ by over 2 eV. The precursor's carbon has no sink in the model's main runs, so any that stays shuts the face, and limits the growth by assumption. A lack of deposition by the precursor alone, or a window's upper end, is therefore no sign that it's stable. In the other limit, if its carbon can also become graphite with no barrier, which may be too easy, the precursor alone first goes on depositing at 275 °C in rev-vdW-DF2. Only bare C atoms and chains become graphite, so any other fragments can jam the face, and delay that by over 100 K. RuO2 or RuO3 leaves as fast as its vapour pressure in the model allows at 550 to 650 °C in rev-vdW-DF2; 600 to 650 °C in r²SCAN+rVV10; 525 to 650 °C in optB88-vdW; 400 to 600 °C in RPBE. That rate is an upper bound, and the pressure can be several powers of ten off, so any etching, onset or end of growth there is unsure. At 275 °C in rev-vdW-DF2; 275 °C in r²SCAN+rVV10; 225 °C in RPBE the cycles don't settle, but swing, and their mean is given. Such swings need the model's uniform layer, and may not be real. Up to 400 °C the film is etched as RuO4 in only some functionals (350 to 400 °C in RPBE), so that may be their error. Near or below the simulated amounts of O*, DFT's layers rebuild the face or react, so their saturation is unsure, and a real face may go on reacting.", "rev-vdW-DF2": 0.0, "r²SCAN+rVV10": 0.0, "optB88-vdW": 0.0, "RPBE": 0.0}], "agreement": {"margin": 25.0, "all methods but RPBE": {"on_each_member's_sign": {"agree": 2, "disagree": 0, "too_close_to_tell": 1}, "on_each_pair's_order": {"agree": 3, "disagree": 0}}, "all methods": {"on_each_member's_sign": {"agree": 0, "disagree": 0, "too_close_to_tell": 3}, "on_each_pair's_order": {"agree": 0, "disagree": 0, "too_close_to_tell": 3}}, "r²SCAN+rVV10 against rev-vdW-DF2": {"on_each_member's_sign": {"agree": 2, "disagree": 0, "too_close_to_tell": 1}, "on_each_pair's_order": {"agree": 3, "disagree": 0}, "mean_difference": -33.3, "mean_absolute_difference_as_percent_of_the_mean_size": 28.6, "mean_absolute_difference_in_changes_between_members_as_percent_of_their_mean_size": 33.3}, "optB88-vdW against rev-vdW-DF2": {"on_each_member's_sign": {"agree": 2, "disagree": 0, "too_close_to_tell": 1}, "on_each_pair's_order": {"agree": 3, "disagree": 0}, "mean_difference": -33.3, "mean_absolute_difference_as_percent_of_the_mean_size": 28.6, "mean_absolute_difference_in_changes_between_members_as_percent_of_their_mean_size": 22.2}, "RPBE against rev-vdW-DF2": {"on_each_member's_sign": {"agree": 0, "disagree": 0, "too_close_to_tell": 3}, "on_each_pair's_order": {"agree": 0, "disagree": 0, "too_close_to_tell": 3}, "mean_difference": -117.0, "mean_absolute_difference_as_percent_of_the_mean_size": 100.0, "mean_absolute_difference_in_changes_between_members_as_percent_of_their_mean_size": 100.0}}}]}